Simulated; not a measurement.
{"series": "Paramagnetic defects on a site of Y in bixbyite Y₂O₃, at the charge +3", "what_changes": "what is there (a small v is a vacancy)", "about": "These values are gathered from the members' own records, and the series may have further members that aren't given here. A pair of members is compared in the methods that have both. The methods disagree on it if two put it in opposite orders, each by more than any stated margin, and it's otherwise too close to tell if one is within that margin. Signs are counted likewise. A percentage is null where the mean size is within the margin. Agreement between methods doesn't show that they're right.", "quantities": [{"quantity": "the principal hyperfine coupling of ¹⁷O, for the shell and along the axis where it's largest in HSE06, in MHz", "methods_and_checks": ["These are calculated by DFT in VASP, in HSE06, a dielectric-dependent PBE0, r²SCAN and PBEsol, all at HSE06's static structure, with no spin–orbit coupling. Even in the hybrids, a small isotropic part can be off by tens of per cent or more for that reason, as each record's tests on radicals show. Each cell has one k-point. For the same spin density a coupling goes as 1/S. Against measured couplings, HSE06's median error in size was 7% for nuclei other than transition-metal guests' own, which passed our check, and 39% for those, which missed it: d³ and d⁵ ions were too small, and the d⁷ and d⁸ ions of Co, Ni and Cu too large."], "members": [{"member": "Co_Y, S = 5/2", "note": "on site 2 of Y's 2 kinds (6 O at a mean 2.28 Å in the crystal); perhaps not the lowest state", "HSE06": -21.8, "DD-PBE0": -22.2, "PBEsol": -14.9}, {"member": "V_Y, S = 1/2", "note": "on site 2 of Y's 2 kinds (6 O at a mean 2.28 Å in the crystal)", "HSE06": -289.0, "DD-PBE0": -293.0, "r²SCAN": -313.0, "PBEsol": -200.0}]}, {"quantity": "the principal hyperfine coupling of ⁸⁹Y, for the shell and along the axis where it's largest in HSE06, in MHz", "methods_and_checks": ["These are calculated by DFT in VASP, in HSE06, a dielectric-dependent PBE0, r²SCAN and PBEsol, all at HSE06's static structure, with no spin–orbit coupling. Even in the hybrids, a small isotropic part can be off by tens of per cent or more for that reason, as each record's tests on radicals show. Each cell has one k-point. For the same spin density a coupling goes as 1/S. Against measured couplings, HSE06's median error in size was 7% for nuclei other than transition-metal guests' own, which passed our check, and 39% for those, which missed it: d³ and d⁵ ions were too small, and the d⁷ and d⁸ ions of Co, Ni and Cu too large."], "members": [{"member": "Co_Y, S = 5/2", "note": "on site 2 of Y's 2 kinds (6 O at a mean 2.28 Å in the crystal); perhaps not the lowest state", "HSE06": -0.66, "DD-PBE0": -0.65, "r²SCAN": -0.8, "PBEsol": -0.95}, {"member": "V_Y, S = 1/2", "note": "on site 2 of Y's 2 kinds (6 O at a mean 2.28 Å in the crystal)", "HSE06": 8.45, "DD-PBE0": 8.5, "r²SCAN": 8.45, "PBEsol": 6.43}], "agreement": {"margin": 1.0, "all methods": {"on_each_member's_sign": {"agree": 1, "disagree": 0, "too_close_to_tell": 1}, "on_each_pair's_order": {"agree": 1, "disagree": 0}}, "DD-PBE0 against HSE06": {"on_each_member's_sign": {"agree": 1, "disagree": 0, "too_close_to_tell": 1}, "on_each_pair's_order": {"agree": 1, "disagree": 0}, "mean_difference": 0.03, "mean_absolute_difference_as_percent_of_the_mean_size": 0.7, "mean_absolute_difference_in_changes_between_members_as_percent_of_their_mean_size": 0.4}, "r²SCAN against HSE06": {"on_each_member's_sign": {"agree": 1, "disagree": 0, "too_close_to_tell": 1}, "on_each_pair's_order": {"agree": 1, "disagree": 0}, "mean_difference": -0.07, "mean_absolute_difference_as_percent_of_the_mean_size": 1.5, "mean_absolute_difference_in_changes_between_members_as_percent_of_their_mean_size": 1.5}, "PBEsol against HSE06": {"on_each_member's_sign": {"agree": 1, "disagree": 0, "too_close_to_tell": 1}, "on_each_pair's_order": {"agree": 1, "disagree": 0}, "mean_difference": -1.15, "mean_absolute_difference_as_percent_of_the_mean_size": 25.4, "mean_absolute_difference_in_changes_between_members_as_percent_of_their_mean_size": 19.0}}}]}